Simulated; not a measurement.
{"material": "amorphous Ge₂₂Ga₁₃Si₉Se₅₆", "family": "chalcogenide glasses", "design": {"Ge": 22, "As": 0, "Sb": 0, "Si": 9, "Ga": 13, "chalcogens": {"Se": 100}}, "nominal_atomic_percent": {"Ge": 22, "Ga": 13, "Si": 9, "Se": 56.0}, "method": "One small cell of this glass, which a learned potential quenched from the melt. r²SCAN-D3 in the DFT code relaxed the atoms without spin, in a cell whose volume the potential had set, and HSE06 was run on the result. A gap lies between a cell's highest filled and lowest empty levels at Γ. The gap without tail states leaves about four orbitals per hundred atoms out of each band. The formation energy is from the elements' crystals, with no correction. The quench is many orders of magnitude faster than any real melt's, and the glass has no hydrogen or pores, so a deposited film may be denser or lighter. This composition may crystallise or unmix when it is really melted. In tests r²SCAN-D3 lowered the potential's resting cells by 20 to 75 meV/atom, so the potential's structures are approximate.", "check_against_measurements": "None of these values has been checked against measurements.", "atoms_in_the_cell": {"Ga": 10, "Ge": 17, "Se": 43, "Si": 7}, "shows_crystalline_order": false, "formation_energy_ev_per_atom": -0.312, "r2scan_gap_ev": 0.91, "r2scan_gap_without_tail_states_ev": 1.662, "hse06_gap_ev": 1.3, "hse06_gap_without_tail_states_ev": 2.088, "relaxation": {"converged": true, "steps": 10, "energy_change_ev": -1.859, "largest_force_left_ev_per_angstrom": 0.049}, "structure_from_the_learned_potential": {"cubic_cell_side_angstrom": 12.858, "positions_angstrom": {"Ga": [[3.126, 12.227, 12.658], [6.905, 1.166, 6.592], [0.288, 7.294, 7.755], [5.866, 11.448, 4.48], [3.229, 2.028, 9.15], [9.714, 5.494, 0.074], [4.8, 11.374, 9.287], [8.007, 11.609, 11.401], [12.072, 7.707, 10.736], [8.256, 2.061, 11.888]], "Ge": [[8.131, 10.369, 8.062], [9.106, 0.082, 3.779], [3.526, 2.844, 3.514], [12.38, 0.902, 5.116], [7.271, 4.973, 3.685], [6.875, 8.037, 1.532], [3.609, 10.565, 4.153], [12.737, 6.969, 2.075], [11.365, 4.98, 3.228], [11.228, 0.528, 9.996], [11.741, 10.137, 11.162], [2.335, 9.92, 2.037], [1.281, 4.94, 9.367], [11.89, 0.476, 12.421], [9.859, 12.66, 1.135], [9.283, 1.93, 7.099], [11.998, 2.263, 8.342]], "Se": [[5.121, 2.768, 7.387], [11.493, 11.217, 9.061], [12.476, 12.456, 2.949], [4.35, 0.424, 10.752], [8.761, 0.633, 9.923], [9.925, 3.151, 0.225], [6.55, 3.691, 1.719], [2.457, 12.036, 5.673], [8.649, 4.243, 7.684], [2.189, 7.489, 1.871], [7.494, 10.083, 3.136], [1.264, 5.222, 7.04], [11.696, 9.063, 2.699], [3.199, 0.583, 2.092], [6.108, 11.719, 7.123], [8.502, 6.742, 11.302], [8.966, 6.538, 2.325], [7.352, 0.23, 0.379], [4.187, 10.209, 0.505], [6.441, 3.444, 10.915], [5.826, 6.209, 8.907], [6.579, 10.002, 10.297], [6.662, 0.876, 4.11], [4.865, 6.589, 12.452], [9.8, 11.371, 5.628], [7.679, 8.42, 6.607], [1.556, 7.282, 9.986], [2.713, 10.244, 8.991], [9.76, 10.421, 12.614], [0.459, 2.258, 0.332], [0.625, 11.472, 12.305], [0.224, 9.277, 6.443], [10.969, 7.121, 8.732], [12.078, 6.174, 12.653], [3.737, 8.673, 5.643], [12.087, 3.965, 10.052], [2.943, 4.273, 1.597], [5.437, 6.742, 3.25], [10.149, 2.186, 4.678], [2.967, 3.898, 10.564], [0.946, 2.797, 4.018], [1.328, 1.247, 7.948], [10.97, 6.259, 5.275]], "Si": [[10.198, 7.882, 3.911], [4.96, 5.266, 1.508], [6.486, 5.778, 11.049], [8.792, 9.439, 4.929], [2.317, 10.042, 6.767], [6.572, 4.089, 8.615], [1.012, 1.268, 2.293]]}}, "structure_relaxed_by_dft": {"cubic_cell_side_angstrom": 12.858, "positions_angstrom": {"Ga": [[2.982, 12.258, 12.554], [6.851, 1.061, 6.665], [0.243, 7.301, 7.736], [5.763, 11.309, 4.519], [3.095, 1.995, 9.382], [9.827, 5.427, 12.817], [4.788, 11.286, 9.347], [8.089, 11.579, 11.283], [12.241, 7.724, 10.68], [8.214, 1.998, 11.956]], "Ge": [[8.253, 10.414, 7.985], [8.942, 0.161, 3.723], [3.94, 2.83, 3.08], [12.08, 1.29, 5.197], [7.283, 5.251, 3.763], [6.931, 8.262, 1.472], [3.649, 10.178, 4.205], [0.094, 6.873, 2.12], [11.751, 4.715, 3.053], [11.36, 0.773, 9.851], [11.997, 10.184, 10.932], [2.201, 10.053, 2.088], [1.291, 4.973, 9.446], [11.723, 0.588, 12.376], [10.071, 12.138, 1.129], [9.232, 1.636, 7.115], [12.146, 2.558, 8.101]], "Se": [[5.054, 2.545, 7.595], [11.691, 11.425, 8.97], [12.343, 12.687, 3.075], [4.386, 0.428, 10.812], [8.765, 0.685, 9.962], [9.648, 3.164, 0.542], [6.286, 3.749, 1.889], [2.578, 11.892, 5.589], [8.654, 3.93, 7.938], [2.284, 7.609, 1.746], [7.631, 10.098, 3.095], [1.281, 5.2, 7.1], [11.791, 8.931, 2.64], [2.969, 0.596, 2.032], [6.06, 11.616, 7.187], [8.536, 6.669, 11.303], [8.887, 6.633, 2.24], [7.508, 0.06, 0.391], [4.043, 10.308, 0.4], [6.339, 3.379, 11.067], [5.845, 6.021, 8.93], [6.563, 9.98, 10.332], [6.474, 0.757, 4.2], [4.898, 6.668, 12.372], [9.741, 11.369, 5.651], [7.815, 8.357, 6.594], [1.659, 7.313, 9.938], [2.596, 10.468, 9.112], [9.85, 10.148, 12.164], [0.28, 2.388, 0.265], [0.495, 11.587, 12.504], [0.304, 9.271, 6.434], [10.93, 7.299, 8.778], [12.089, 6.225, 12.642], [3.914, 8.597, 6.037], [12.129, 3.97, 10.115], [2.846, 4.406, 1.551], [5.405, 6.941, 3.148], [9.776, 2.32, 4.66], [3.04, 3.964, 10.622], [0.748, 3.077, 4.017], [1.411, 1.224, 8.029], [11.067, 6.036, 5.102]], "Si": [[10.305, 7.762, 3.86], [4.813, 5.451, 1.458], [6.522, 5.709, 11.081], [8.884, 9.361, 4.906], [2.374, 10.034, 6.88], [6.567, 3.853, 8.699], [0.788, 1.467, 2.27]]}}, "run_times": ["a learned potential's quench at 0.5 K/ps in LAMMPS, 4 melts to a run, 4 runs (400 atoms): 4,765 to 6,520 s each on 4 vCPUs (AMD EPYC, Intel Xeon).", "a learned potential's quench of 6 small cells in LAMMPS (78 atoms): 257 s on 4 vCPUs (AMD EPYC).", "r²SCAN-D3 relaxation, 6 runs (77 to 78 atoms): 80 to 381 s each on 16 vCPUs (AMD EPYC, Intel Xeon).", "r²SCAN-D3 single point, 6 runs (77 to 78 atoms): 9 to 17 s each on 16 vCPUs (AMD EPYC, Intel Xeon).", "HSE06 single point, 6 runs (77 to 78 atoms): 25 to 30 s each on 16 vCPUs (AMD EPYC)."]}